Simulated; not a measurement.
{"series": "Competing phases: Ruddlesden–Popper A₅Sn₄O₁₃, stress-free", "what_changes": "A", "about": "These values are gathered from the members' own records, and the series may have further members that aren't given here. A pair of members is compared in the methods that have both. The methods disagree on it if two put it in opposite orders, each by more than any stated margin, and it's otherwise too close to tell if one is within that margin. Signs are counted likewise. A percentage is null where the mean size is within the margin. Agreement between methods doesn't show that they're right.", "quantities": [{"quantity": "its energy over the compounds into which it could split, in meV per formula unit", "methods_and_checks": ["DFT in VASP at 0 K, in small ordered cells, from structures that the learned potential PET-MAD proposed. Each functional has its own relaxations, but for HSE06, which is on the r²SCAN+rVV10 structures. For such cells it has no check against measurements."], "members": [{"member": "Ba", "r²SCAN+rVV10": -456.2, "PBEsol": -509.9, "LDA": -493.5, "HSE06": -458.6}, {"member": "Ca", "r²SCAN+rVV10": 169.1, "PBEsol": 79.7, "LDA": 154.9, "HSE06": 62.3}, {"member": "Sr", "r²SCAN+rVV10": -105.9, "PBEsol": -142.9, "LDA": -94.9, "HSE06": -163.1}], "agreement": {"margin": 1.5, "all methods": {"on_each_member's_sign": {"agree": 3, "disagree": 0}, "on_each_pair's_order": {"agree": 3, "disagree": 0}}, "PBEsol against r²SCAN+rVV10": {"on_each_member's_sign": {"agree": 3, "disagree": 0}, "on_each_pair's_order": {"agree": 3, "disagree": 0}, "mean_difference": -60.0, "mean_absolute_difference_as_percent_of_the_mean_size": 24.6, "mean_absolute_difference_in_changes_between_members_as_percent_of_their_mean_size": 8.4}, "LDA against r²SCAN+rVV10": {"on_each_member's_sign": {"agree": 3, "disagree": 0}, "on_each_pair's_order": {"agree": 3, "disagree": 0}, "mean_difference": -13.5, "mean_absolute_difference_as_percent_of_the_mean_size": 8.5, "mean_absolute_difference_in_changes_between_members_as_percent_of_their_mean_size": 7.7}, "HSE06 against r²SCAN+rVV10": {"on_each_member's_sign": {"agree": 3, "disagree": 0}, "on_each_pair's_order": {"agree": 3, "disagree": 0}, "mean_difference": -55.5, "mean_absolute_difference_as_percent_of_the_mean_size": 22.8, "mean_absolute_difference_in_changes_between_members_as_percent_of_their_mean_size": 16.7}}}]}